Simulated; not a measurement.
{"property": "segregation of a dopant, solute or vacancy to a planar fault", "host": "AlAs", "host_structure": "zinc-blende", "fault": "antiphase boundary on (1 1 0)", "guest": "Sb on a site of Al, neutral", "series": ["Guests on sites of Al at the antiphase boundary on (1 1 0) in zinc-blende AlAs"], "definition": "A segregation energy is that of the cell with the guest at a site, less that with it at the reference, 9.1 Å from the fault's middle. A negative one means that the fault binds the guest. The two elements change places across the boundary, so that as built like atoms bond, as many of each. As the clean fault relaxed, its two sides moved 0.4 Å sideways from the ideal structure's. The record is for this charge alone, which needn't be the stable one.", "method": "r²SCAN, with plane waves and PAW, in a fixed periodic cell of 216 sites, in which the faults lie 18 Å apart and the guest 11.4 Å from its images. The learned potential PET-MAD, which knows no charge, relaxed 20 starts, with the guest or its neighbours pushed off each site. r²SCAN relaxed every atom, from each ideal site, and from six pushes of the guest or a neighbour, shaken and without symmetry. The plane waves faded out smoothly about a cutoff of 390 eV, with Gaussian smearing of 0.01 eV, and energies are taken to zero width. The k-mesh was 2×2×1, shifted off Γ. The DFT code's search for lower electronic states ran on each final structure, and included magnetic ones. HSE06 and PBEsol repeated the main sites as single points on r²SCAN's structures, at 300 and 300 eV. The structures were scaled by 0.999 for PBEsol, which brings the pure host to that functional's own volume. There is no spin–orbit coupling, and no vibration or temperature. Neighbours are listed out to 3.00 Å, or to 1.22 times the nearest one's distance if that is more.", "known_errors": "No segregation energy has been checked against a measurement. Wider or longer cells moved ten guests' energies by 0.003 eV (3%) on average, and at most by 0.019. A search with about three times the starts, and harder shakes, changed one of 32 cases drawn at random by over 0.01 eV: an interstitial H, by 0.08. None of those guests had a lone pair.", "doubts": ["Some of these results are doubtful; see the notes after them."], "segregation_energy_on_the_site_nearest_the_fault's_middle_eV": {"r2SCAN": -0.954, "HSE06": -1.034, "PBEsol": -0.904}, "agreement": "The methods agree on the sign. They span 0.13, or 13% of their mean size.", "sites": [{"height_ang": -0.99, "segregation_energy_eV": {"r2SCAN": -0.954, "HSE06": -1.034, "PBEsol": -0.904}, "r2SCAN": {"without_the_guest": {"neighbours_ang": "1 As at 2.462, 2 As at 2.484, 1 Al at 2.539"}, "neighbours_ang": "1 As at 2.638, 1 As at 2.671, 1 Al at 2.718", "move_off_the_site_ang": 0.32, "gap_on_a_mesh_that_misses_the_band_edges_eV": 1.08}}, {"height_ang": -3.05, "segregation_energy_eV": {"r2SCAN": -0.377, "HSE06": -0.382, "PBEsol": -0.369}, "r2SCAN": {"without_the_guest": {"neighbours_ang": "2 As at 2.451, 1 As at 2.470, 1 As at 2.492"}, "neighbours_ang": "1 As at 2.700, 2 As at 2.714, 1 As at 2.918", "move_off_the_site_ang": 0.18, "gap_on_a_mesh_that_misses_the_band_edges_eV": 0.81}}, {"height_ang": -5.09, "segregation_energy_eV": {"r2SCAN": -0.024}, "r2SCAN": {"without_the_guest": {"neighbours_ang": "1 As at 2.444, 3 As at 2.457"}, "neighbours_ang": "2 As at 2.742, 1 As at 2.748, 1 As at 2.779", "move_off_the_site_ang": 0.06, "gap_on_a_mesh_that_misses_the_band_edges_eV": 0.68}}, {"height_ang": -7.07, "segregation_energy_eV": {"r2SCAN": -0.179}, "r2SCAN": {"without_the_guest": {"neighbours_ang": "2 As at 2.458, 2 As at 2.467"}, "neighbours_ang": "2 As at 2.715, 1 As at 2.761, 1 As at 2.844", "move_off_the_site_ang": 0.11, "gap_on_a_mesh_that_misses_the_band_edges_eV": 0.86}}, {"height_ang": 9.09, "role": "the reference", "stands_at_eV": 0.0, "r2SCAN": {"without_the_guest": {"neighbours_ang": "2 As at 2.453, 2 As at 2.460"}, "neighbours_ang": "2 As at 2.745, 2 As at 2.761", "move_off_the_site_ang": 0.02, "gap_on_a_mesh_that_misses_the_band_edges_eV": 0.71}}], "relaxation_volume_at_the_reference_from_the_cell's_pressure_r2SCAN_ang3": 18.7, "clean_fault_r2SCAN": {"energy_mJ_per_m2": 978, "expansion_along_the_normal_ang": 0.1, "volume_for_each_site_ang3": 23.02}, "perfect_crystal_r2SCAN": {"space_group": "F-43m (216)", "unstrained_cell_to_which_the_indices_refer": {"a_ang": 5.679, "b_ang": 5.679, "c_ang": 5.679, "alpha": 90.0, "beta": 90.0, "gamma": 90.0}, "bulk_modulus_at_fixed_shape_and_sites_GPa": 76, "unstrained_gap_eV": 1.81}, "structures_r2SCAN": {"about": "The atoms are those nearest the guest, in Å from it, with z along the fault's normal.", "cell_ang": [[0.0, 11.358, 0.0], [-12.047, 0.0, 0.0], [0.0, 0.0, 36.341]], "at_a_height_of_-0.99_ang": ["Sb 0.000 0.000 0.000", "As -0.332 -1.524 -2.128", "As -2.319 1.325 -0.028", "Al -0.331 -1.786 2.022", "As 2.675 2.095 0.128", "As 1.588 2.509 2.263", "Al 3.797 -0.079 0.048", "Al 1.748 -2.843 -2.036", "Al 1.799 2.908 -2.012", "As -2.334 2.500 2.122", "Al -0.269 0.009 -4.060", "As -0.312 -0.467 4.093", "As 1.713 -3.181 2.082", "Al -2.257 2.860 -2.029", "Al -2.355 -2.887 -2.023", "Al -4.246 -0.210 0.046", "As 3.714 -1.385 -2.052", "Al -0.339 3.977 2.041", "As -2.321 -3.219 2.108"], "at_the_reference": ["Sb 0.000 0.000 0.000", "As 2.213 -1.625 0.000", "As -2.213 -1.626 0.000", "As 0.001 1.576 -2.267", "As 0.001 1.576 2.268", "Al -4.043 -0.020 0.000", "Al 4.044 -0.019 0.000", "Al -2.042 2.873 -2.062", "Al 2.043 2.873 -2.062", "Al -2.042 2.873 2.063", "Al 2.043 2.873 2.063", "Al 0.001 -0.027 -4.086", "Al 0.001 -0.027 4.087", "Al 2.034 -2.918 -2.061", "Al 2.034 -2.918 2.061", "Al -2.033 -2.918 -2.061", "Al -2.033 -2.918 2.061"]}, "notes_on_the_results": {"doubts": ["The two farthest sites differ by 0.179 eV, or 19% of the largest energy near the fault, so the reference is that uncertain."]}, "run_times": ["r²SCAN relaxation of the perfect crystal, in the DFT code (2 atoms): 7 s on 8 vCPUs (AMD EPYC).", "a search of a boundary's structures on the learned potential PET-MAD (36 atoms): 32 s on 16 vCPUs (AMD EPYC).", "r²SCAN relaxation of a fault, with single points of it and of the perfect crystal, in the DFT code (36 atoms): 266 s on 16 vCPUs (AMD EPYC).", "a search of a guest's sites and forms on the learned potential PET-MAD (216 atoms): 133 s on 16 vCPUs (Intel Xeon).", "r²SCAN runs of the wide cell without a guest, in the DFT code, 2 runs (216 atoms): 31 to 139 s each on 16 vCPUs (AMD EPYC).", "r²SCAN relaxation and single point of a guest at one site, in the DFT code, 35 runs (216 atoms): 494 to 1,831 s each on 16 vCPUs (AMD EPYC, Intel Xeon).", "HSE06 single points on r²SCAN's structures, in the DFT code (216 atoms): 55 s on one H100.", "PBEsol search for the perfect crystal's volume, in the DFT code (2 atoms): 4 s on 8 vCPUs (AMD EPYC).", "PBEsol single points on r²SCAN's structures, in the DFT code, 3 runs (216 atoms): 202 to 441 s each on 16 vCPUs (AMD EPYC 9755, Intel Xeon 6975P-C)."]}